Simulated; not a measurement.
{"material": "amorphous Si₇₉Sc₁₁Ti₁₀ oxide", "family": "silicate, aluminate and oxynitride glasses", "design": {"Al": 0, "Mg": 0, "Sr": 0, "La": 0, "Y": 0, "Sc": 11, "Ta": 0, "Ti": 10, "nitrogen": 0}, "nominal_atomic_percent": {"Si": 26.82, "Sc": 3.73, "Ti": 3.4, "O": 66.04}, "method": "One small cell of this glass, which a learned potential quenched from the melt. r²SCAN in the DFT code relaxed the atoms without spin, in a cell whose volume the potential had set, and HSE06 was run on the result. A gap lies between a cell's highest filled and lowest empty levels at Γ, so tail and defect states count. The formation energy is from the elements' crystals and O₂ and N₂ molecules, with no correction. The quench is many orders of magnitude faster than any real melt's, and the glass has no hydrogen or pores, so a deposited film may be denser or lighter. This composition may crystallise or unmix when it is really melted.", "check_against_measurements": "None of these values has been checked against measurements.", "atoms_in_the_cell": {"O": 53, "Sc": 2, "Si": 22, "Ti": 3}, "shows_crystalline_order": false, "formation_energy_ev_per_atom": -2.978, "r2scan_gap_ev": 3.974, "hse06_gap_ev": 5.292, "relaxation": {"converged": true, "steps": 8, "energy_change_ev": -0.11, "largest_force_left_ev_per_angstrom": 0.034}, "structure_from_the_learned_potential": {"cubic_cell_side_angstrom": 10.683, "positions_angstrom": {"O": [[10.497, 1.617, 1.989], [6.924, 8.638, 1.331], [10.086, 3.784, 3.591], [3.711, 2.762, 6.21], [4.446, 9.225, 7.977], [8.489, 6.481, 0.68], [4.672, 0.408, 6.089], [5.466, 6.555, 4.392], [0.503, 7.427, 0.194], [0.584, 10.118, 0.56], [1.959, 3.993, 2.907], [1.07, 4.933, 5.32], [7.666, 7.121, 7.478], [2.83, 7.076, 4.065], [0.183, 4.549, 0.781], [9.269, 8.791, 6.395], [2.624, 7.923, 9.37], [0.462, 8.396, 4.558], [1.182, 1.811, 10.492], [8.31, 1.945, 3.591], [5.144, 10.662, 1.765], [8.569, 3.306, 1.403], [9.098, 4.263, 9.426], [9.162, 0.772, 10.562], [4.645, 8.287, 2.626], [10.203, 0.68, 8.322], [6.645, 4.928, 2.715], [7.824, 1.947, 8.659], [2.629, 5.646, 0.138], [0.505, 6.186, 3.153], [9.524, 8.609, 1.824], [6.2, 2.417, 5.371], [3.186, 2.391, 8.924], [8.091, 9.828, 8.556], [4.356, 8.686, 5.337], [0.934, 7.512, 6.888], [6.616, 3.918, 10.1], [9.67, 5.434, 6.9], [3.411, 1.837, 0.953], [5.758, 2.511, 1.739], [9.605, 1.709, 6.045], [1.531, 8.478, 2.277], [1.388, 1.971, 7.042], [2.156, 4.446, 7.622], [4.218, 1.621, 3.71], [4.743, 8.81, 10.637], [7.862, 7.15, 3.251], [0.627, 5.962, 9.06], [0.711, 10.252, 6.347], [7.391, 4.343, 7.518], [3.017, 10.552, 9.769], [7.638, 5.375, 5.235], [6.626, 9.312, 6.485]], "Sc": [[8.099, 2.782, 5.315], [2.028, 3.932, 0.99]], "Si": [[0.778, 4.677, 3.758], [0.117, 1.015, 6.847], [0.332, 8.687, 1.226], [1.35, 7.507, 3.567], [2.755, 1.399, 10.139], [10.647, 0.922, 0.533], [8.091, 5.671, 6.816], [5.37, 9.095, 1.423], [5.022, 9.588, 6.495], [9.392, 2.628, 2.646], [7.923, 8.764, 7.276], [8.745, 0.614, 8.987], [4.715, 1.837, 5.305], [6.901, 6.01, 3.891], [0.194, 8.733, 6.103], [4.608, 1.454, 2.126], [4.332, 7.668, 4.093], [8.184, 7.694, 1.74], [2.636, 2.917, 7.422], [3.721, 9.121, 9.421], [7.717, 3.573, 8.948], [1.761, 6.718, 10.01]], "Ti": [[9.901, 5.549, 10.451], [0.825, 5.644, 7.012], [6.866, 3.816, 1.259]]}}, "structure_relaxed_by_dft": {"cubic_cell_side_angstrom": 10.683, "positions_angstrom": {"O": [[10.513, 1.653, 1.955], [6.918, 8.632, 1.284], [10.089, 3.789, 3.572], [3.717, 2.756, 6.194], [4.457, 9.22, 7.996], [8.52, 6.473, 0.704], [4.677, 0.393, 6.096], [5.44, 6.531, 4.391], [0.483, 7.45, 0.22], [0.572, 10.128, 0.565], [1.97, 4.004, 2.888], [1.034, 4.984, 5.283], [7.67, 7.139, 7.541], [2.819, 7.097, 4.061], [0.177, 4.542, 0.785], [9.288, 8.795, 6.461], [2.586, 7.952, 9.366], [0.4, 8.342, 4.567], [1.193, 1.797, 10.461], [8.327, 1.933, 3.548], [5.125, 10.66, 1.721], [8.56, 3.307, 1.387], [9.108, 4.267, 9.432], [9.172, 0.822, 10.538], [4.674, 8.307, 2.653], [10.222, 0.631, 8.304], [6.687, 4.912, 2.755], [7.863, 1.972, 8.613], [2.613, 5.7, 0.184], [0.528, 6.195, 3.088], [9.489, 8.644, 1.83], [6.205, 2.387, 5.359], [3.196, 2.384, 8.91], [8.068, 9.86, 8.575], [4.357, 8.667, 5.359], [0.95, 7.476, 6.886], [6.632, 3.894, 10.124], [9.655, 5.447, 6.924], [3.427, 1.877, 0.941], [5.778, 2.495, 1.762], [9.626, 1.643, 6.026], [1.499, 8.524, 2.309], [1.4, 1.937, 7.018], [2.134, 4.42, 7.601], [4.221, 1.594, 3.698], [4.713, 8.755, 10.653], [7.815, 7.179, 3.246], [0.63, 5.967, 9.086], [0.762, 10.207, 6.331], [7.365, 4.38, 7.552], [3.049, 10.559, 9.787], [7.637, 5.45, 5.266], [6.631, 9.303, 6.5]], "Sc": [[8.115, 2.667, 5.297], [2.035, 3.979, 0.976]], "Si": [[0.773, 4.699, 3.714], [0.143, 0.957, 6.83], [0.305, 8.702, 1.249], [1.338, 7.513, 3.565], [2.771, 1.408, 10.135], [10.655, 0.936, 0.513], [8.069, 5.696, 6.849], [5.367, 9.084, 1.418], [5.026, 9.573, 6.508], [9.403, 2.641, 2.621], [7.923, 8.777, 7.313], [8.762, 0.633, 8.967], [4.718, 1.814, 5.301], [6.892, 6.021, 3.905], [0.198, 8.702, 6.117], [4.612, 1.452, 2.117], [4.33, 7.668, 4.102], [8.173, 7.69, 1.738], [2.632, 2.9, 7.401], [3.716, 9.112, 9.431], [7.717, 3.588, 8.958], [1.736, 6.75, 10.034]], "Ti": [[9.905, 5.544, 10.439], [0.802, 5.622, 6.987], [6.867, 3.813, 1.288]]}}, "run_times": ["a learned potential's quench at 7 K/ps in LAMMPS, 4 melts to a run, 4 runs (398 to 400 atoms): 4,223 to 4,331 s each on 4 vCPUs (AMD EPYC).", "a learned potential's quench of 6 small cells in LAMMPS (80 atoms): 216 s on 4 vCPUs (AMD EPYC).", "r²SCAN relaxation, 6 runs (79 to 82 atoms): 36 to 82 s each on 16 vCPUs (AMD EPYC).", "r²SCAN single point, 6 runs (79 to 82 atoms): 6 to 10 s each on 16 vCPUs (AMD EPYC, Intel Xeon).", "HSE06 single point, 6 runs (79 to 82 atoms): 12 to 26 s each on 16 vCPUs (AMD EPYC, Intel Xeon)."]}